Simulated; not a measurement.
{"formula": "LaNiZnSn2", "space_group": "P4/nmm", "property": "plasma frequency and Fermi velocity", "method": {"name": "r²SCAN", "program": "The DFT code and BoltzTraP2 26.3.1", "known_error": "In our tests on 28 metals, its plasma frequencies missed the measured ones by 13% in the median and were mostly too high, most of all in the magnets Fe and FeSn, at 1.7 and 2.6 times the measured."}, "notes": ["BoltzTraP2 interpolated the bands from 654 irreducible k-points. The sums over the Fermi surface are at 300 K, without spin–orbit coupling. The plasma frequency is Drude's, unscreened. All electrons are taken to have one mean free path λ, which isn't calculated. Correlations that make electrons heavier are left out."], "values": {"plasma_frequency_eV": 4.07, "rms_fermi_velocity_1e5_m_per_s": 6.18, "resistivity_times_mean_free_path_1e-16_ohm_m2": 19.7, "lowest_plasma_frequency_eV": 2.62, "highest_plasma_frequency_eV": 4.62, "resistivity_times_mean_free_path_along_best_axis_1e-16_ohm_m2": 15.7, "resistivity_times_mean_free_path_along_worst_axis_1e-16_ohm_m2": 39.8}, "structure": {"origin_choice": 2, "cell": {"a": 4.503, "c": 10.64}, "sites": [["La", "2c", 0.25, 0.25, 0.2581], ["Ni", "2c", 0.25, 0.25, 0.6169], ["Zn", "2a", 0.75, 0.25, 0], ["Sn", "2b", 0.75, 0.25, 0.5], ["Sn", "2c", 0.25, 0.25, 0.8519]], "relaxed_in": "r²SCAN", "starting_structure": "a guess, made by putting other elements into another crystal's structure, and relaxing or resizing it with learned potentials"}, "ground_state": {"method": "r²SCAN", "program": "dft", "energy_above_hull_meV_per_atom": 1, "magnetic_order": "none"}, "notes_on_the_results": {"notes": ["The plasma frequency is 4.62 eV in the ab plane and 2.62 along c, with a root mean square of 4.07. On their own k-mesh, these sums have 0.36 states per eV and atom at the Fermi level.", "The resistivity times λ is 15.7 × 10⁻¹⁶ Ω m² in the ab plane and 39.8 along c, with a harmonic mean of 19.7."]}, "run_times": {"this_property": ["r²SCAN single point with band energies (10 atoms, 196 k-points, bands at 42 k-points): 18 s on 4 vCPUs (AMD EPYC).", "r²SCAN single point with band energies, 6 runs (10 atoms, 196 k-points): from 11 s (bands at 105 k-points) to 26 s (bands at 654 k-points) on 16 vCPUs (AMD EPYC), summing to 1.8 min.", "BoltzTraP2, band interpolation and Boltzmann transport, 4 runs (10 atoms): from 5 s (5 bands, 42 irreducible k-points) to 8 s (6 bands, 654 irreducible k-points) on 4 vCPUs (AMD EPYC), summing to 23 s.", "Together these used 31 vCPU-minutes."]}}